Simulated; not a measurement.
{"film": "amorphous InGaZnO₄", "defect": "an added N₂ molecule", "method": "Plane-wave PAW DFT in our DFT code, at the one k-point (¼, ¼, ¼) and at the film's own fixed lattice. r²SCAN found the structures, with the middle of a smooth cutoff at 330 eV in the searches and then at 540 eV. HSE06, DD-PBE0 and HISS are single points at those structures, at 510 eV. DD-PBE0 has 1/ε∞ = 0.276 of exact exchange, by the film's calculated ε∞, and HISS is a double range-separated hybrid. An even number of electrons was relaxed without spin, and then tested for a lower magnetic state in r²SCAN, but not in the hybrids. \"HSE06, relaxed\" is no single point, but has each structure converged again in HSE06. At each charge DFT relaxed starting structures about the site. Where a first round of those gave a form of the wanted sort, with an even number of electrons, a learned potential proposed more. The lowest form of that sort was taken, which needn't be the lowest in the cell. Where hops were searched, it then settled, step by step, into any lower minimum that it reaches with its charge kept, either over less than 0.2 eV or, if that minimum is no hop away, by a way no higher than its lowest hop. The film wasn't annealed about it. Only whole, neutral N₂ was searched. The first starts lay within about 3.5 Å of the chosen O, and were followed wherever they relaxed to. No dispersion correction was added, which would lower a molecule's energy in the film. Its turning and rattling are treated as harmonic vibrations, which is crude in a wide void. A formation energy counts from the free molecule at rest. A site that has no such form, as one that traps nothing, has no value. Two sites that lead to one form count once. Each quantity is over the sites that have it in all the methods shown, if there are at least four, and a method that lacks over a fifth of its sites isn't shown. Any groups are by the metals about the defect's anion, or for a level or a filling about the O that was taken out.", "film's_making": "The film is modelled by 8 cubic, periodic and stoichiometric cells of 168 atoms, with no surface and no hydrogen of their own. A learned potential cooled each from a melt, at 10 K/ps from 1,900 to 700 K, at no pressure. r²SCAN relaxed the cells to zero pressure, though a cube keeps a shear stress of about 1 GPa, and aged them: it put a vacancy (neutral, and +2) or a proton at each O, or a hydride beside each metal atom, relaxed, undid that and relaxed again, and kept any form that was over 0.04 eV lower with no O–O or metal–metal bond. A wider search can still find lower ones. A sputtered or ALD film isn't made so, and its structure may differ.", "known_errors": {"levels": "At 30 sites of ten such defects in three compositions, r²SCAN's search was repeated with up to twice the starts and other random shakes. Of their 55 forms, 51 kept their energy within 0.05 eV. The other four differed by 0.3 to 0.5 eV (20 to 35% of r²SCAN's mean gap), two each way, so a search can miss a lower form. In cells four times as large, relaxed again in r²SCAN at the lower cutoff and with no new search, 55 formation energies moved by 0.13 eV, and 39 levels by 0.12 (root mean squares; both about 9% of that gap). Those of charged added O, of two holes and of two trapped electrons moved by up to 0.5. At the same structures, 16 r²SCAN levels differed in VASP by 0.04 eV, and 47 formation energies by 0.08 (root mean squares; 3 and 6% of that gap)."}, "lab_check": {"levels": "No energy or level of this defect in an amorphous film was compared with a measurement, so those and their trends with composition are unchecked."}, "density_g/cm³": 5.84, "sites": "8 in 8 cells, each an O that was chosen beside its cell's widest void", "of_which_are_in_a_lower_form_of_their_cell,_to_which_the_defect_led,_and_needn't_be_typical": 1, "of_which_had_their_hops_searched,_and_so_could_settle_lower": 8, "mean_gap_eV": {"r²SCAN": 1.39, "HSE06": 2.51, "DD-PBE0": 3.46, "HISS": 3.41, "HSE06, relaxed": 2.56}, "the formation energy at charge 0, in eV": {"sites": 8, "mean": {"r²SCAN": 0.83, "HSE06": 1.2, "DD-PBE0": 1.17, "HISS": 1.07, "HSE06, relaxed": 1.2}, "standard_deviation": {"r²SCAN": 0.49, "HSE06": 0.54, "DD-PBE0": 0.53, "HISS": 0.52, "HSE06, relaxed": 0.54}, "least": {"r²SCAN": -0.01, "HSE06": 0.28, "DD-PBE0": 0.26, "HISS": 0.19, "HSE06, relaxed": 0.27}, "most": {"r²SCAN": 1.45, "HSE06": 1.85, "DD-PBE0": 1.8, "HISS": 1.65, "HSE06, relaxed": 1.84}}}